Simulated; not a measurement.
{"material": "P6₃/mmc Hf(10-10) on I4/mmm La₂O₂Te(102)", "family": "metals on semiconductors and insulators", "design": {"substrate": "La2O2Te", "film": "Hf", "fit": 1}, "method": "One abrupt interface between two stoichiometric slabs in vacuum, at 0 K, with the film strained to the substrate. Indices are on the axes of each space group's standard setting. Each crystal was relaxed beforehand in r²SCAN+rVV10 in VASP. The learned potential PET-MAD ranked its faces and endings, and with D3 chose the arrangement, and but for magnetic metals and some other magnets set the film's thinning and inner displacements and each slab's far face, which DFT holds as they are. r²SCAN+rVV10 in our DFT code (PAW, 480 eV, dipole correction) relaxed up to 6 Å on each side of the interface, and the same atoms of each slab alone, for up to three pairs of endings. The values are those of the pair with the highest work of separation less the cost of its two cuts, which is the potential's less what the bare slabs gain in DFT. Band edges are those of the unstrained bulk crystals in HSE06, plus any spin–orbit shift from r²SCAN in VASP, lined up by the atoms' potentials in each slab's middle, and followed to the interface along any field there.", "check_against_measurements": {"summary": "The barriers were compared with published measurements on 249 pairs, whatever face was measured and with a pair's two barriers related by its measured gap, and were 0.45 eV off for electrons and 0.53 for holes (root mean square), with the largest misses on wide gaps. Their differences between two substrates under one metal beat predicting none, though for electrons only narrowly without the gaps of over 5 eV, but those between two metals on one substrate didn't: they were 0.44 eV off against 0.38, though 70% of those measured at 0.2 eV or more had the right sign. The works were compared with those of 62 pairs, mostly from liquid drops on ceramics or glass and then raised by 28% (the median by which the solid metals' calculated surface energies exceed their liquids' measured surface tensions), and were 0.76 J/m² too high on average, most of all on nitrides, SiC and diamond, and their differences were worse than predicting none (1.04 against 0.54 J/m²). The dipole is unchecked. Where two metals' barriers were calculated to differ by 0.65 eV or more, the measured difference was typically a third of that, so a ranking of metals is the calculation's, and may not hold in real contacts. The 25 electron barriers that were calculated at 0.6 eV or less, with 1.5 eV or more for holes, were 0.5 eV too low on average. About a fifth of the library was added after this comparison: most of its magnets, ordered alloys and semimetals, every crystal of over 24 atoms, and those with Pr, Nd or a noble gas. Eleven electron barriers with those metals, seven of them Cr's, were then 0.77 eV off, or 0.43 without Cr on BN, which was 2.2 eV too low. Three more were stopped unfinished.", "properties": {"electron barrier": {"bar": "missed, with an error in a change of substrate of 0.63 eV, against a bar of 0.40 and 1.31 for predicting no change", "least_change_taken_as_resolved": "0.65 eV"}, "hole barrier": {"bar": "missed, with an error in a change of substrate of 0.80 eV, against a bar of 0.40 and 1.71 for predicting no change", "least_change_taken_as_resolved": "0.8 eV"}}, "failed": {"a barrier's change between two metals on one substrate": "an error of 0.44 eV, against a bar of 0.40 and 0.38 for predicting no change", "work of separation": "an error in a change of 1.04 J/m², against a bar of 0.45 and 0.54 for predicting no change"}}, "known_limit": "Against measurements of liquid metals on crystals with a gap, this method's works of separation did worse than predicting no change. They are those of ideal, clean faces, and can be many times the measured ones, above all on diamond, SiC and nitrides. Our DFT code often warns that a k-mesh, which is shifted off Γ, lacks the crystal's symmetry. For 107 bulk crystals with that warning, the HSE06 gaps were within 0.1 eV of VASP's. Its effect on the slabs is untested.", "warnings": ["Nothing tests how far the two crystals would react in time, or whether this interface could be grown. Other faces, endings or oxygen contents can give very different values."], "caution": "Some of these results are doubtful; see the notes after them.", "substrate": {"formula": "La2O2Te", "space_group": "I4/mmm", "lattice_lengths_A": [4.113, 4.113, 13.07], "face": "(102)", "cells_in_the_ending": 1, "outer_planes_before_relaxing": "La, O₂Te at 0.6 Å, La at 1.3 Å, La at 1.7 Å", "on_the_relaxed_bare_face": "each element's outermost atom lies at a depth of 0.0 Å for La, 0.4 Å for O and 0.5 Å for Te", "hse06_gap_eV": 2.62, "r2scan_rvv10_gap_without_spin_orbit_coupling_eV": 2.46, "spin_orbit_coupling_included": true, "bare_ionisation_energy_eV": 3.69, "bare_electron_affinity_eV": 1.07}, "film": {"formula": "Hf", "space_group": "P6_3/mmc", "lattice_lengths_A": [3.183, 3.183, 5.022], "face": "(10-10)", "cells_in_the_ending": 1, "outer_planes_before_relaxing": "Hf, Hf at 0.9 Å, Hf at 2.8 Å", "note": "The lattice lengths are the unstrained crystal's, and the bare levels the strained film's.", "bare_work_function_eV": 3.97}, "fit": "8 cells of Hf(10-10) on 2 of La₂O₂Te(102), with [2-42-3] along [010], in 127.0 Å² and 190 atoms; the film is strained by +1.7% and −2.3% in the plane and +0.0% along its normal", "values": {"electron_barrier_eV": 0.74, "hole_barrier_eV": 1.88, "work_of_separation_J_per_m2": 1.41, "shortest_distance_across_A": 2.06, "interface_dipole_eV": 2.16}, "standard_errors": {}, "definitions": {"electron_barrier_eV": "The substrate's conduction edge less the Fermi level.", "hole_barrier_eV": "The Fermi level less the substrate's valence edge.", "work_of_separation_J_per_m2": "The energy to part the interface into two relaxed slabs, with the film still strained.", "shortest_distance_across_A": "The shortest distance between an atom of the substrate and one of the film.", "interface_dipole_eV": "How far joining raises the film's levels against the substrate's, from where a common vacuum level puts them."}, "search": ["the learned potential PET-MAD, with D3's dispersion, relaxed 32 placings, and has a work of separation of 1.48 J/m² for this one", "La₂O₂Te ends, before relaxing and in one cell of its face, in La, O₂Te at 0.6 Å, La at 1.3 Å, La at 1.7 Å", "Hf ends, before relaxing and in one cell of its face, in Hf, Hf at 0.9 Å, Hf at 2.8 Å"], "other_endings": [], "bonding": "shortest distance across 2.06 Å (Hf–O, the film's atom first); contacts within 1.17 times their covalent radii and 0.7 Å of both atoms' shortest: Hf–O 3.1 per nm² at 2.06–2.63 Å, Hf–Te 5.5 per nm² at 2.96–3.41 Å, Hf–La 9.4 per nm² at 3.09–4.15 Å", "structure": {"cell_A": [[-8.226, 0.0, 0.0], [-4.113, -15.443, 0.0], [0.0, 0.0, 46.08]], "symbols": "La O O Te La La O O Te La La O O Te La La O O Te La La O O Te La La O O Te La La O O Te La La O O Te La La O O Te La La O O Te La La O O Te La La O O Te La La O O Te La La O O Te La La O O Te La La O O Te La La O O Te La La O O Te La La O O Te La La O O Te La La O O Te La La O O Te La Hf Hf Hf Hf Hf Hf Hf Hf Hf Hf Hf Hf Hf Hf Hf Hf Hf Hf Hf Hf Hf Hf Hf Hf Hf Hf Hf Hf Hf Hf Hf Hf Hf Hf Hf Hf Hf Hf Hf Hf Hf Hf Hf Hf Hf Hf Hf Hf Hf Hf Hf Hf Hf Hf Hf Hf Hf Hf Hf Hf Hf Hf Hf Hf Hf Hf Hf Hf Hf Hf Hf Hf Hf Hf Hf Hf Hf Hf Hf Hf", "substrate_atoms": 110, "positions_from_the_learned_potential_A": [[-6.17, -1.97, 6.99], [-8.22, -8.49, 7.56], [-8.23, -1.03, 7.37], [-8.23, -4.63, 7.44], [-6.17, -7.51, 8.09], [-4.11, -10.58, 8.66], [-6.17, -1.78, 9.2], [-6.17, -9.55, 9.22], [-6.18, -13.33, 9.17], [-8.23, -0.71, 9.74], [-6.17, -3.9, 10.32], [-8.22, -10.55, 10.96], [-8.23, -2.82, 10.92], [-8.23, -6.72, 10.91], [-6.17, -9.55, 11.63], [-4.11, -12.69, 12.03], [-6.17, -3.91, 12.66], [-6.17, -11.64, 12.66], [-6.17, -0.05, 12.66], [-8.23, -2.9, 13.3], [-6.17, -6.02, 13.77], [-8.23, -12.73, 14.4], [-8.23, -5.01, 14.4], [-8.23, -8.87, 14.4], [-6.17, -11.72, 15.04], [-4.11, -14.84, 15.51], [-6.17, -6.11, 16.14], [-6.17, -13.83, 16.14], [-6.17, -2.24, 16.14], [-8.23, -5.09, 16.78], [-6.17, -8.21, 17.25], [-8.23, -14.92, 17.88], [-8.23, -7.2, 17.88], [-8.23, -11.06, 17.88], [-6.17, -13.91, 18.52], [-4.11, -1.59, 18.99], [-6.17, -8.3, 19.62], [-6.17, -0.57, 19.62], [-6.17, -4.44, 19.62], [-8.26, -7.29, 20.22], [-6.22, -10.36, 20.74], [-8.2, -1.58, 21.39], [-8.26, -9.31, 21.48], [-8.25, -13.23, 21.43], [-6.12, -0.53, 21.95], [-4.07, -3.77, 22.24], [-6.24, -10.39, 23.16], [-6.02, -2.73, 22.92], [-6.4, -6.74, 24.68], [-8.27, -9.5, 23.94], [-6.17, -12.62, 23.99], [-8.07, -3.63, 24.55], [-8.16, -11.82, 24.96], [-8.24, -15.23, 25.08], [-6.16, -2.55, 25.23], [-2.06, -1.97, 6.99], [-4.11, -8.49, 7.56], [-4.12, -1.03, 7.37], [-4.11, -4.63, 7.44], [-2.06, -7.51, 8.09], [-8.23, -10.58, 8.66], [-2.06, -1.78, 9.2], [-10.28, -9.55, 9.22], [-10.29, -13.33, 9.17], [-4.11, -0.71, 9.74], [-2.06, -3.9, 10.32], [-4.11, -10.55, 10.96], [-4.11, -2.82, 10.92], [-4.11, -6.72, 10.91], [-10.28, -9.55, 11.63], [-8.23, -12.69, 12.03], [-2.06, -3.91, 12.66], [-10.28, -11.64, 12.66], [-2.06, -0.05, 12.66], [-4.11, -2.9, 13.3], [-2.06, -6.02, 13.77], [-4.11, -12.73, 14.4], [-4.11, -5.01, 14.4], [-4.11, -8.87, 14.4], [-10.28, -11.72, 15.04], [-8.23, -14.84, 15.51], [-2.06, -6.11, 16.14], [-10.28, -13.83, 16.14], [-2.06, -2.24, 16.14], [-4.11, -5.09, 16.78], [-10.28, -8.21, 17.25], [-4.11, -14.92, 17.88], [-4.11, -7.2, 17.88], [-4.11, -11.06, 17.88], [-10.28, -13.91, 18.52], [-8.23, -1.59, 18.99], [-10.28, -8.3, 19.62], [-2.06, -0.57, 19.62], [-2.06, -4.44, 19.62], [-4.1, -7.29, 20.18], [-10.3, -10.36, 20.84], [-4.07, -1.62, 21.35], [-4.17, -9.33, 21.42], [-4.11, -13.2, 21.43], [-2.05, -0.69, 22.02], [-8.13, -3.7, 22.28], [-10.35, -10.39, 23.31], [-2.12, -2.95, 22.98], [-2.2, -6.72, 22.88], [-4.22, -9.29, 23.79], [-10.45, -12.43, 24.48], [-4.13, -3.87, 25.65], [-4.4, -11.4, 24.97], [-12.28, -15.28, 24.86], [-1.76, -4.54, 25.09], [-5.37, -8.03, 39.09], [-2.54, -9.0, 38.2], [-4.08, -7.06, 36.41], [-9.48, -8.03, 35.47], [-5.37, -8.03, 33.64], [-2.54, -8.99, 32.73], [-4.06, -7.08, 30.88], [-9.44, -8.03, 29.96], [-5.24, -8.06, 27.84], [-10.58, -9.04, 27.31], [-7.94, -9.96, 39.09], [-5.11, -10.93, 38.2], [-6.65, -8.99, 36.41], [-3.83, -9.96, 35.47], [-7.94, -9.96, 33.64], [-5.11, -10.92, 32.73], [-6.63, -9.0, 30.9], [-3.87, -9.94, 29.86], [-7.77, -9.86, 28.18], [-4.82, -11.02, 26.94], [-3.32, -0.31, 39.09], [-0.49, -1.28, 38.2], [-6.14, -14.78, 36.41], [-7.43, -0.3, 35.47], [-3.31, -0.31, 33.64], [-0.48, -1.27, 32.73], [-6.15, -14.76, 30.88], [-7.47, -0.24, 29.99], [-3.37, -0.24, 28.07], [-0.63, -1.26, 27.33], [-10.52, -11.89, 39.09], [-7.69, -12.86, 38.2], [-9.23, -10.92, 36.41], [-6.4, -11.89, 35.47], [-10.51, -11.89, 33.64], [-7.68, -12.85, 32.73], [-9.21, -10.91, 30.87], [-6.41, -11.88, 29.87], [-10.47, -11.93, 28.23], [-7.89, -12.61, 26.89], [-5.89, -2.24, 39.09], [-3.06, -3.21, 38.2], [-4.6, -1.27, 36.41], [-1.77, -2.23, 35.47], [-5.88, -2.24, 33.64], [-3.05, -3.2, 32.73], [-4.6, -1.27, 30.88], [-1.77, -2.22, 29.98], [-6.05, -2.23, 28.37], [-3.24, -3.11, 27.43], [-4.86, -13.82, 39.09], [-10.26, -14.79, 38.2], [-3.57, -12.85, 36.41], [-8.97, -13.82, 35.47], [-4.85, -13.82, 33.64], [-10.25, -14.78, 32.73], [-3.58, -12.82, 30.88], [-8.93, -13.83, 29.91], [-4.96, -13.79, 28.12], [-10.36, -14.8, 27.23], [-8.46, -4.17, 39.09], [-5.63, -5.14, 38.2], [-7.17, -3.2, 36.41], [-4.34, -4.16, 35.47], [-8.45, -4.17, 33.64], [-5.62, -5.13, 32.73], [-7.19, -3.21, 30.95], [-4.38, -4.2, 29.99], [-8.44, -4.2, 28.2], [-5.42, -5.14, 27.11], [-2.8, -6.1, 39.09], [-8.2, -7.07, 38.2], [-1.51, -5.13, 36.41], [-6.91, -6.09, 35.47], [-2.8, -6.1, 33.64], [-8.19, -7.06, 32.73], [-1.5, -5.14, 30.91], [-6.83, -6.15, 29.83], [-2.73, -6.1, 28.25], [-8.15, -7.1, 27.18]], "relaxed_positions_A": [[-6.17, -1.97, 6.99], [-8.22, -8.49, 7.56], [-8.23, -1.03, 7.37], [-8.23, -4.63, 7.44], [-6.17, -7.51, 8.09], [-4.11, -10.58, 8.66], [-6.17, -1.78, 9.2], [-6.17, -9.55, 9.22], [-6.18, -13.33, 9.17], [-8.23, -0.71, 9.74], [-6.17, -3.9, 10.32], [-8.22, -10.55, 10.96], [-8.23, -2.82, 10.92], [-8.23, -6.72, 10.91], [-6.17, -9.55, 11.63], [-4.11, -12.69, 12.03], [-6.17, -3.91, 12.66], [-6.17, -11.64, 12.66], [-6.17, -0.05, 12.66], [-8.23, -2.9, 13.3], [-6.17, -6.02, 13.77], [-8.23, -12.73, 14.4], [-8.23, -5.01, 14.4], [-8.23, -8.87, 14.4], [-6.17, -11.72, 15.04], [-4.11, -14.84, 15.51], [-6.17, -6.11, 16.14], [-6.17, -13.83, 16.14], [-6.17, -2.24, 16.14], [-8.23, -5.09, 16.78], [-6.17, -8.21, 17.25], [-8.23, -14.92, 17.88], [-8.23, -7.2, 17.88], [-8.23, -11.06, 17.88], [-6.17, -13.91, 18.52], [-4.11, -1.59, 18.99], [-6.17, -8.3, 19.62], [-6.17, -0.57, 19.62], [-6.17, -4.44, 19.62], [-8.27, -7.31, 20.24], [-6.22, -10.37, 20.83], [-8.19, -1.59, 21.36], [-8.24, -9.32, 21.49], [-8.25, -13.21, 21.39], [-6.12, -0.56, 21.99], [-4.01, -3.73, 22.48], [-6.25, -10.38, 23.21], [-6.05, -2.74, 22.94], [-6.37, -6.76, 24.82], [-8.25, -9.51, 24.1], [-6.18, -12.64, 24.07], [-8.08, -3.74, 24.56], [-8.13, -11.84, 25.03], [-8.26, -15.26, 25.03], [-6.22, -2.57, 25.28], [-2.06, -1.97, 6.99], [-4.11, -8.49, 7.56], [-4.12, -1.03, 7.37], [-4.11, -4.63, 7.44], [-2.06, -7.51, 8.09], [-8.23, -10.58, 8.66], [-2.06, -1.78, 9.2], [-10.28, -9.55, 9.22], [-10.29, -13.33, 9.17], [-4.11, -0.71, 9.74], [-2.06, -3.9, 10.32], [-4.11, -10.55, 10.96], [-4.11, -2.82, 10.92], [-4.11, -6.72, 10.91], [-10.28, -9.55, 11.63], [-8.23, -12.69, 12.03], [-2.06, -3.91, 12.66], [-10.28, -11.64, 12.66], [-2.06, -0.05, 12.66], [-4.11, -2.9, 13.3], [-2.06, -6.02, 13.77], [-4.11, -12.73, 14.4], [-4.11, -5.01, 14.4], [-4.11, -8.87, 14.4], [-10.28, -11.72, 15.04], [-8.23, -14.84, 15.51], [-2.06, -6.11, 16.14], [-10.28, -13.83, 16.14], [-2.06, -2.24, 16.14], [-4.11, -5.09, 16.78], [-10.28, -8.21, 17.25], [-4.11, -14.92, 17.88], [-4.11, -7.2, 17.88], [-4.11, -11.06, 17.88], [-10.28, -13.91, 18.52], [-8.23, -1.59, 18.99], [-10.28, -8.3, 19.62], [-2.06, -0.57, 19.62], [-2.06, -4.44, 19.62], [-4.11, -7.3, 20.21], [-10.3, -10.34, 20.95], [-4.08, -1.63, 21.36], [-4.17, -9.33, 21.45], [-4.1, -13.19, 21.4], [-2.04, -0.69, 22.05], [-8.16, -3.71, 22.33], [-10.33, -10.39, 23.37], [-2.05, -2.86, 22.93], [-2.18, -6.73, 22.81], [-4.21, -9.28, 23.9], [-10.45, -12.44, 24.56], [-4.01, -3.81, 25.46], [-4.4, -11.41, 25.0], [-12.3, -15.28, 24.84], [-1.61, -4.88, 25.24], [-5.39, -8.04, 39.09], [-2.56, -9.01, 38.2], [-4.1, -7.07, 36.41], [-9.5, -8.03, 35.47], [-5.38, -8.03, 33.64], [-2.55, -9.0, 32.73], [-4.06, -7.08, 30.89], [-9.45, -8.03, 29.97], [-5.32, -8.12, 27.75], [-10.66, -8.99, 27.34], [-7.96, -9.97, 39.09], [-5.13, -10.94, 38.2], [-6.67, -9.0, 36.41], [-3.84, -9.96, 35.47], [-7.95, -9.97, 33.64], [-5.13, -10.93, 32.73], [-6.67, -9.0, 30.89], [-3.89, -9.93, 29.87], [-7.84, -9.93, 28.21], [-4.8, -11.0, 26.98], [-3.33, -0.32, 39.09], [-0.5, -1.28, 38.2], [-6.16, -14.79, 36.41], [-7.44, -0.31, 35.47], [-3.33, -0.31, 33.64], [-0.5, -1.28, 32.73], [-6.16, -14.79, 30.87], [-7.5, -0.26, 29.98], [-3.4, -0.28, 28.03], [-0.65, -1.25, 27.34], [-10.53, -11.9, 39.09], [-7.7, -12.87, 38.2], [-9.24, -10.93, 36.41], [-6.41, -11.89, 35.47], [-10.52, -11.9, 33.64], [-7.7, -12.86, 32.73], [-9.25, -10.93, 30.87], [-6.41, -11.88, 29.94], [-10.51, -11.94, 28.21], [-7.92, -12.68, 26.99], [-5.91, -2.25, 39.09], [-3.08, -3.22, 38.2], [-4.62, -1.28, 36.41], [-1.79, -2.24, 35.47], [-5.9, -2.24, 33.64], [-3.07, -3.21, 32.73], [-4.63, -1.27, 30.89], [-1.84, -2.23, 29.97], [-6.03, -2.27, 28.34], [-3.29, -3.12, 27.27], [-4.88, -13.83, 39.09], [-10.27, -14.8, 38.2], [-3.59, -12.86, 36.41], [-8.99, -13.82, 35.47], [-4.87, -13.83, 33.64], [-10.27, -14.79, 32.73], [-3.58, -12.83, 30.87], [-8.94, -13.84, 29.91], [-4.98, -13.8, 28.08], [-10.36, -14.82, 27.27], [-8.48, -4.18, 39.09], [-5.65, -5.15, 38.2], [-7.19, -3.21, 36.41], [-4.36, -4.17, 35.47], [-8.47, -4.17, 33.64], [-5.64, -5.14, 32.73], [-7.23, -3.23, 30.92], [-4.38, -4.19, 30.03], [-8.5, -4.2, 28.23], [-5.47, -5.17, 27.18], [-2.82, -6.11, 39.09], [-8.22, -7.08, 38.2], [-1.53, -5.14, 36.41], [-6.93, -6.1, 35.47], [-2.81, -6.1, 33.64], [-8.21, -7.07, 32.73], [-1.49, -5.15, 30.91], [-6.8, -6.17, 29.83], [-2.78, -6.1, 28.29], [-8.21, -7.14, 27.28]], "largest_force_eV_per_A": 0.053}, "notes_on_the_results": {"warnings": ["The joined cell has rearranged, moving an atom of La in La₂O₂Te by 2.1 Å, and another search could end elsewhere."]}, "run_times": ["structure search with the learned potential PET-MAD and D3 (190 atoms): 251 s on 16 vCPUs (AMD EPYC).", "r²SCAN+rVV10 potentials and edges of a bulk crystal in our DFT code (5 atoms): 6 s on 16 vCPUs (AMD EPYC).", "HSE06 band edges of a bulk crystal in our DFT code (5 atoms): 17 s on 16 vCPUs (Intel Xeon).", "r²SCAN+rVV10 relaxation of a slab in our DFT code, 3 runs (80 to 190 atoms): 158 to 2,268 s each on 16 vCPUs (AMD EPYC).", "r²SCAN+rVV10 single point of a slab in our DFT code (190 atoms): 371 s on 60 vCPUs (AMD EPYC).", "r²SCAN+rVV10 single point of a slab in our DFT code, 2 runs (80 to 110 atoms): 196 to 260 s each on 16 vCPUs (AMD EPYC, Intel Xeon).", "r²SCAN+rVV10 single point of a slab in our DFT code, with no result as it stopped with an error, 2 runs: 608 to 629 s each on 16 vCPUs (AMD EPYC, Intel Xeon)."]}